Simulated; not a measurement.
{"property": "segregation of a dopant, solute or vacancy to a planar fault", "host": "W", "host_structure": "bcc", "fault": "top of the slip by 1/2[1 -1 1] on (1 1 0)", "guest": "Cu on a site of W", "series": ["Guests on sites of W at the top of the slip by 1/2[1 -1 1] on (1 1 0) in bcc W"], "definition": "A segregation energy is that of the cell with the guest at a site, less that with it at the reference, 10.2 Å from the fault's middle. A negative one means that the fault binds the guest. The crystal has slipped by 0.50 of the vector, where its energy is highest, so a negative one lowers the barrier to slip.", "method": "r²SCAN, with plane waves and PAW, in a fixed periodic cell of 120 sites, in which the faults lie 23 Å apart and the guest 9.0 Å from its images. The learned potential PET-MAD, which knows no charge, relaxed 15 starts, with the guest or its neighbours pushed off each site. r²SCAN relaxed every atom, from each ideal site, keeping each start's symmetry, with each atomic plane's centre held sideways. The plane waves faded out smoothly about a cutoff of 450 eV, with Gaussian smearing of 0.2 eV, and energies are taken to zero width. It was relaxed on 4×3×1 k-points, and its energy is on 7×6×2 (generalised). The DFT code's search for lower electronic states ran on each final structure, on the coarser mesh, and included magnetic ones. PBEsol and RPBE repeated the main sites as single points on r²SCAN's structures, at 360 and 360 eV. The structures were scaled by 0.995 for PBEsol and 1.009 for RPBE, which brings the pure host to that functional's own volume. There is no spin–orbit coupling, and no vibration or temperature. Neighbours are listed out to 3.35 Å, or to 1.22 times the nearest one's distance if that is more.", "known_errors": "These segregation energies haven't been checked against measurements. Wider or longer cells, or denser k-meshes, moved the energies of ten substitutional solutes in nonmagnetic elemental metals by 0.005 eV (5%) on average, and at most by 0.02. Larger cells weren't tried in compounds. A search with three times the starts and no symmetry changed one of 13 cases drawn at random, none of them an interstitial, by over 0.01 eV. That was Ni in TiN, by 0.06, which can leave its site in several directions. A metal's expansion is an estimate, corrected by the finer mesh's stress and a guessed stiffness, and can differ by 0.05 Å from its relaxed structure's.", "doubts": ["Some of these results are doubtful; see the notes after them."], "segregation_energy_on_the_site_nearest_the_fault's_middle_eV": {"r2SCAN": -0.921, "PBEsol": -0.827, "RPBE": -0.804}, "agreement": "The methods agree on the sign. They span 0.117, or 14% of their mean size.", "sites": [{"height_ang": -1.22, "segregation_energy_eV": {"r2SCAN": -0.921, "PBEsol": -0.827, "RPBE": -0.804}, "r2SCAN": {"without_the_guest": {"neighbours_ang": "6 W at 2.744, 2 W at 2.796, 4 W at 3.169", "bader_charge_e": 0.0}, "neighbours_ang": "2 W at 2.692, 3 W at 2.736, 1 W at 2.745, 2 W at 2.772, 2 W at 3.079, 1 W at 3.115, 1 W at 3.121", "move_off_the_site_ang": 0.07, "bader_charge_e": -0.31, "segregation_on_the_coarser_mesh_eV": -0.948}}, {"height_ang": -3.46, "segregation_energy_eV": {"r2SCAN": -0.15, "PBEsol": -0.089, "RPBE": -0.105}, "r2SCAN": {"without_the_guest": {"neighbours_ang": "2 W at 2.738, 6 W at 2.744, 2 W at 3.164, 4 W at 3.169", "bader_charge_e": 0.0}, "neighbours_ang": "2 W at 2.737, 2 W at 2.750, 3 W at 2.755, 1 W at 2.759, 2 W at 3.114, 2 W at 3.122, 1 W at 3.132, 1 W at 3.141", "move_off_the_site_ang": 0.01, "bader_charge_e": -0.24, "segregation_on_the_coarser_mesh_eV": -0.138}}, {"height_ang": -5.69, "segregation_energy_eV": {"r2SCAN": 0.04}, "r2SCAN": {"without_the_guest": {"neighbours_ang": "2 W at 2.738, 6 W at 2.744, 4 W at 3.166, 2 W at 3.169", "bader_charge_e": 0.0}, "neighbours_ang": "2 W at 2.742, 3 W at 2.746, 3 W at 2.752, 3 W at 3.124, 2 W at 3.129, 1 W at 3.141", "move_off_the_site_ang": 0.01, "bader_charge_e": -0.23, "segregation_on_the_coarser_mesh_eV": 0.049}}, {"height_ang": -7.93, "segregation_energy_eV": {"r2SCAN": 0.031}, "r2SCAN": {"without_the_guest": {"neighbours_ang": "8 W at 2.745, 6 W at 3.169", "bader_charge_e": 0.0}, "neighbours_ang": "3 W at 2.745, 4 W at 2.752, 1 W at 2.757, 4 W at 3.127, 1 W at 3.130, 1 W at 3.141", "move_off_the_site_ang": 0.01, "bader_charge_e": -0.23, "segregation_on_the_coarser_mesh_eV": 0.058}}, {"height_ang": -10.18, "role": "the reference", "stands_at_eV": 0.0, "r2SCAN": {"without_the_guest": {"neighbours_ang": "8 W at 2.744, 6 W at 3.169", "bader_charge_e": 0.0}, "neighbours_ang": "3 W at 2.746, 2 W at 2.750, 3 W at 2.756, 3 W at 3.125, 2 W at 3.131, 1 W at 3.140", "move_off_the_site_ang": 0.01, "bader_charge_e": -0.23}}], "change_in_the_fault's_energy_for_each_percent_of_those_sites_mJ_per_m2": {"about": "It's an estimate for dilute guests spread at random, with no segregation. One part sums the energies on the 6 atomic planes of W nearest the fault, and is uncertain by about 4.2, from the reference alone. The other is from the clean fault's energies in the DFT code under biaxial strains of ±2%, as each per cent changes the lattice by −0.061%, taken as alike along all axes.", "r2SCAN": -47.7, "its_parts": {"from_the_sites": -46.5, "from_the_lattice": -1.2}}, "relaxation_volume_at_the_reference_from_the_cell's_pressure_r2SCAN_ang3": -3.0, "clean_fault_r2SCAN": {"energy_mJ_per_m2": 1942, "expansion_along_the_normal_ang": 0.18, "volume_for_each_site_ang3": 16.04}, "perfect_crystal_r2SCAN": {"space_group": "Im-3m (229)", "unstrained_cell_to_which_the_indices_refer": {"a_ang": 3.169, "b_ang": 3.169, "c_ang": 3.169, "alpha": 90.0, "beta": 90.0, "gamma": 90.0}, "bulk_modulus_at_fixed_shape_and_sites_GPa": 319}, "structures_r2SCAN": {"about": "The atoms are those nearest the guest, in Å from it, with z along the fault's normal.", "cell_ang": [[7.318, -5.175, 0.0], [1.83, 10.35, 0.0], [0.457, -1.294, 22.59]], "at_a_height_of_-1.22_ang": ["Cu 0.000 0.000 0.000", "W 0.922 1.297 -2.169", "W -0.927 -1.302 -2.169", "W 2.732 -0.014 0.099", "W -0.920 2.577 0.069", "W -2.737 0.007 0.098", "W 0.915 -2.587 0.066", "W 1.360 -0.014 2.413", "W -1.368 0.008 2.413", "W 1.797 -1.275 -2.149", "W -1.802 1.269 -2.149", "W 1.797 2.544 0.064", "W -1.801 -2.548 0.066", "W 0.467 2.614 2.514", "W -0.473 -2.619 2.514", "W 2.278 -2.571 2.477", "W -2.280 2.567 2.484", "W -0.002 -0.002 -4.406", "W -0.004 3.878 -2.165", "W 3.660 1.287 -2.165", "W -0.001 -3.883 -2.165", "W -3.665 -1.293 -2.166", "W 3.657 -2.587 0.041", "W 3.201 2.587 2.492", "W 4.112 0.000 2.511", "W -3.205 -2.594 2.495", "W 0.455 -1.289 4.715", "W -0.459 1.283 4.716"], "at_the_reference": ["Cu 0.000 0.000 0.000", "W -0.922 2.585 0.001", "W 0.916 1.291 -2.243", "W 0.915 1.290 2.247", "W 2.749 -0.010 0.001", "W -0.923 -1.304 -2.240", "W 0.914 -2.598 0.001", "W -0.922 -1.303 2.247", "W -2.757 -0.004 0.002", "W -1.809 1.270 -2.207", "W 1.806 2.550 0.001", "W 1.803 -1.283 -2.207", "W -1.811 1.271 2.215", "W 1.804 -1.284 2.214", "W -1.813 -2.563 0.001", "W -0.005 3.875 -2.233", "W 3.656 1.285 -2.233", "W -0.004 3.874 2.240", "W -0.004 -0.006 -4.476", "W 3.656 1.286 2.240", "W -0.004 -0.006 4.479", "W -3.663 -1.297 -2.233", "W -0.002 -3.886 -2.232", "W 3.656 -2.594 0.001", "W -0.003 -3.886 2.239", "W -3.663 -1.298 2.239"]}, "notes_on_the_results": {"doubts": ["The two farthest sites differ by 0.031 eV, or 3% of the largest energy near the fault, so the reference is that uncertain."]}, "run_times": ["r²SCAN relaxation of the perfect crystal, in the DFT code (1 atoms): 11 s on 8 vCPUs (AMD EPYC).", "r²SCAN single points of the perfect crystal, in the DFT code (10 atoms): 65 s on 8 vCPUs (AMD EPYC).", "r²SCAN relaxations and single points along a slip, in the DFT code (10 atoms): 634 s on 16 vCPUs (AMD EPYC).", "a search of a guest's sites and forms on the learned potential PET-MAD (120 atoms): 32 s on 16 vCPUs (AMD EPYC).", "r²SCAN runs of the wide cell without a guest, in the DFT code, 2 runs (120 atoms): 744 to 864 s each on 16 vCPUs (AMD EPYC, AMD EPYC 9755).", "r²SCAN relaxation and single point of a guest at one site, in the DFT code, 5 runs (120 atoms): 2,677 to 4,830 s each on 16 vCPUs (AMD EPYC 9755, Intel Xeon, Intel Xeon 6975P-C).", "PBEsol search for the perfect crystal's volume, in the DFT code (1 atoms): 5 s on 8 vCPUs (AMD EPYC).", "PBEsol single points on r²SCAN's structures, in the DFT code, 3 runs (120 atoms): 641 to 1,955 s each on 16 vCPUs (AMD EPYC, Intel Xeon).", "RPBE search for the perfect crystal's volume, in the DFT code (1 atoms): 5 s on 8 vCPUs (AMD EPYC).", "RPBE single points on r²SCAN's structures, in the DFT code, 3 runs (120 atoms): 782 to 1,132 s each on 16 vCPUs (AMD EPYC, Intel Xeon)."]}